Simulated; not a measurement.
{"material": "amorphous Si₈₀La₂₀ oxide", "family": "silicate, aluminate and oxynitride glasses", "design": {"Al": 0, "Mg": 0, "Sr": 0, "La": 20, "Y": 0, "Sc": 0, "Ta": 0, "Ti": 0, "nitrogen": 0}, "nominal_atomic_percent": {"Si": 27.59, "La": 6.9, "O": 65.52}, "method": "One small cell of this glass, which a learned potential quenched from the melt. r²SCAN in the DFT code relaxed the atoms without spin, in a cell whose volume the potential had set, and HSE06 was run on the result. A gap lies between a cell's highest filled and lowest empty levels at Γ, so tail and defect states count. The formation energy is from the elements' crystals and O₂ and N₂ molecules, with no correction. The quench is many orders of magnitude faster than any real melt's, and the glass has no hydrogen or pores, so a deposited film may be denser or lighter. This composition may crystallise or unmix when it is really melted.", "check_against_measurements": "None of these values has been checked against measurements.", "atoms_in_the_cell": {"La": 6, "O": 53, "Si": 22}, "shows_crystalline_order": false, "formation_energy_ev_per_atom": -3.078, "r2scan_gap_ev": 4.129, "hse06_gap_ev": 5.468, "relaxation": {"converged": true, "steps": 11, "energy_change_ev": -0.192, "largest_force_left_ev_per_angstrom": 0.038}, "structure_from_the_learned_potential": {"cubic_cell_side_angstrom": 10.733, "positions_angstrom": {"La": [[1.216, 0.425, 8.302], [10.396, 1.002, 2.795], [8.346, 4.231, 3.63], [1.216, 3.427, 0.163], [5.155, 4.708, 1.638], [6.417, 9.536, 8.224]], "O": [[2.852, 6.902, 9.664], [0.673, 5.507, 0.925], [4.106, 9.297, 3.054], [10.626, 1.008, 6.46], [7.256, 5.867, 4.619], [6.091, 3.405, 3.468], [9.92, 6.531, 7.968], [5.774, 6.478, 6.772], [7.261, 4.542, 7.872], [8.319, 2.235, 7.176], [5.177, 2.643, 5.848], [4.035, 0.585, 1.384], [4.796, 6.718, 2.408], [8.338, 10.628, 5.957], [0.992, 2.8, 3.448], [7.649, 8.15, 6.177], [1.119, 3.086, 8.522], [9.052, 8.636, 9.481], [2.161, 9.123, 8.286], [5.116, 0.225, 7.054], [9.213, 8.827, 4.079], [3.382, 4.513, 10.705], [3.573, 3.349, 3.81], [0.854, 7.655, 3.767], [9.496, 6.552, 2.506], [9.008, 2.082, 4.588], [7.486, 4.192, 1.279], [9.769, 6.487, 5.189], [1.775, 5.239, 4.061], [8.806, 9.974, 1.177], [5.758, 8.023, 4.545], [1.334, 6.765, 6.234], [1.464, 0.126, 1.923], [4.683, 8.575, 9.07], [10.625, 8.168, 0.771], [3.059, 4.79, 8.029], [2.788, 9.38, 0.06], [4.921, 1.001, 3.805], [1.944, 3.499, 5.942], [7.594, 1.575, 1.256], [9.164, 6.234, 10.542], [8.182, 2.912, 9.725], [9.782, 2.835, 1.217], [10.163, 8.694, 6.52], [3.331, 7.306, 4.565], [5.935, 2.365, 8.352], [5.218, 5.581, 9.275], [7.37, 6.968, 8.738], [10.614, 10.616, 10.121], [6.882, 10.5, 10.175], [6.357, 10.241, 2.12], [2.236, 1.291, 10.413], [3.352, 2.137, 7.652]], "Si": [[3.125, 8.522, 9.418], [4.961, 2.559, 4.246], [4.9, 1.785, 7.209], [7.338, 10.731, 0.935], [9.132, 1.374, 6.054], [6.345, 5.839, 8.148], [2.321, 3.434, 7.516], [8.839, 9.136, 5.657], [7.436, 2.984, 8.286], [9.834, 9.384, 0.007], [2.583, 0.117, 0.753], [10.26, 6.588, 0.991], [6.609, 7.041, 5.467], [4.853, 10.642, 2.6], [1.868, 6.717, 4.672], [8.932, 7.042, 9.174], [8.259, 2.927, 0.617], [3.577, 5.488, 9.409], [9.998, 7.397, 3.812], [2.024, 3.651, 4.321], [4.494, 7.81, 3.553], [10.525, 7.084, 6.564]]}}, "structure_relaxed_by_dft": {"cubic_cell_side_angstrom": 10.733, "positions_angstrom": {"La": [[1.25, 0.384, 8.223], [10.413, 1.02, 2.905], [8.287, 4.209, 3.635], [1.157, 3.399, 0.103], [5.085, 4.714, 1.639], [6.389, 9.522, 8.238]], "O": [[2.872, 6.892, 9.672], [0.76, 5.529, 0.98], [4.129, 9.284, 3.033], [10.643, 0.996, 6.284], [7.256, 5.866, 4.654], [6.033, 3.425, 3.46], [9.932, 6.542, 7.961], [5.811, 6.502, 6.803], [7.249, 4.484, 7.81], [8.361, 2.143, 7.272], [5.14, 2.587, 5.827], [3.973, 0.588, 1.391], [4.768, 6.687, 2.506], [8.33, 10.616, 5.943], [0.917, 2.871, 3.494], [7.701, 8.126, 6.19], [1.082, 3.101, 8.495], [9.011, 8.609, 9.491], [2.21, 9.103, 8.286], [5.041, 0.194, 7.081], [9.249, 8.831, 4.085], [3.372, 4.486, 10.683], [3.524, 3.238, 3.78], [0.898, 7.667, 3.794], [9.556, 6.577, 2.502], [8.877, 2.149, 4.638], [7.451, 4.219, 1.308], [9.806, 6.501, 5.189], [1.883, 5.262, 4.082], [8.833, 10.053, 1.118], [5.782, 8.048, 4.58], [1.356, 6.767, 6.263], [1.384, 0.199, 1.869], [4.712, 8.612, 9.217], [10.64, 8.199, 0.737], [3.049, 4.798, 8.015], [2.724, 9.372, 0.093], [4.999, 0.972, 3.752], [1.942, 3.495, 5.948], [7.533, 1.613, 1.299], [9.276, 6.194, 10.534], [8.118, 2.942, 9.765], [9.741, 2.861, 1.239], [10.199, 8.712, 6.52], [3.353, 7.378, 4.655], [5.914, 2.34, 8.332], [5.217, 5.542, 9.255], [7.393, 6.869, 8.796], [10.612, 10.58, 9.979], [6.958, 10.646, 10.081], [6.33, 10.2, 1.979], [2.217, 1.285, 10.356], [3.332, 2.142, 7.658]], "Si": [[3.128, 8.523, 9.466], [4.948, 2.516, 4.227], [4.866, 1.752, 7.209], [7.354, 0.046, 0.862], [9.121, 1.373, 6.05], [6.365, 5.792, 8.151], [2.311, 3.438, 7.524], [8.868, 9.135, 5.663], [7.414, 2.94, 8.305], [9.841, 9.411, 10.69], [2.535, 0.133, 0.716], [10.352, 6.605, 0.99], [6.635, 7.05, 5.494], [4.865, 10.631, 2.539], [1.907, 6.742, 4.71], [8.952, 7.018, 9.191], [8.22, 2.946, 0.652], [3.571, 5.473, 9.403], [10.04, 7.404, 3.814], [2.021, 3.659, 4.338], [4.505, 7.827, 3.605], [10.545, 7.103, 6.575]]}}, "run_times": ["a learned potential's quench at 7 K/ps in LAMMPS, 4 melts to a run, 4 runs (400 to 403 atoms): 2,944 to 3,125 s each on 4 vCPUs (AMD EPYC, Intel Xeon).", "a learned potential's quench of 6 small cells in LAMMPS (81 atoms): 172 s on 4 vCPUs (AMD EPYC).", "r²SCAN relaxation, 6 runs (79 to 81 atoms): 51 to 128 s each on 16 vCPUs (Intel Xeon).", "r²SCAN single point, 6 runs (79 to 81 atoms): 8 to 15 s each on 16 vCPUs (Intel Xeon).", "HSE06 single point, 6 runs (79 to 81 atoms): 19 to 40 s each on 16 vCPUs (Intel Xeon)."]}